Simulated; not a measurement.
{"material": "I-4 Zr₃Te(100) on P4/nmm AgLaOS(001)", "family": "metals on semiconductors and insulators", "design": {"substrate": "AgLaOS", "film": "Zr3Te", "fit": 1}, "method": "One abrupt interface between two stoichiometric slabs in vacuum, at 0 K, with the film strained to the substrate. Indices are on the axes of each space group's standard setting. Each crystal was relaxed beforehand in r²SCAN+rVV10 in VASP. The learned potential PET-MAD ranked its faces and endings, and with D3 chose the arrangement, and but for magnetic metals and some other magnets set the film's thinning and inner displacements and each slab's far face, which DFT holds as they are. r²SCAN+rVV10 in our DFT code (PAW, 480 eV, dipole correction) relaxed up to 6 Å on each side of the interface, and the same atoms of each slab alone, for up to three pairs of endings. The values are those of the pair with the highest work of separation less the cost of its two cuts, which is the potential's less what the bare slabs gain in DFT. Band edges are those of the unstrained bulk crystals in HSE06, plus any spin–orbit shift from r²SCAN in VASP, lined up by the atoms' potentials in each slab's middle, and followed to the interface along any field there.", "check_against_measurements": {"summary": "The barriers were compared with published measurements on 249 pairs, whatever face was measured and with a pair's two barriers related by its measured gap, and were 0.45 eV off for electrons and 0.53 for holes (root mean square), with the largest misses on wide gaps. Their differences between two substrates under one metal beat predicting none, though for electrons only narrowly without the gaps of over 5 eV, but those between two metals on one substrate didn't: they were 0.44 eV off against 0.38, though 70% of those measured at 0.2 eV or more had the right sign. The works were compared with those of 62 pairs, mostly from liquid drops on ceramics or glass and then raised by 28% (the median by which the solid metals' calculated surface energies exceed their liquids' measured surface tensions), and were 0.76 J/m² too high on average, most of all on nitrides, SiC and diamond, and their differences were worse than predicting none (1.04 against 0.54 J/m²). The dipole is unchecked. Where two metals' barriers were calculated to differ by 0.65 eV or more, the measured difference was typically a third of that, so a ranking of metals is the calculation's, and may not hold in real contacts. The 25 electron barriers that were calculated at 0.6 eV or less, with 1.5 eV or more for holes, were 0.5 eV too low on average. About a fifth of the library was added after this comparison: most of its magnets, ordered alloys and semimetals, every crystal of over 24 atoms, and those with Pr, Nd or a noble gas. Eleven electron barriers with those metals, seven of them Cr's, were then 0.77 eV off, or 0.43 without Cr on BN, which was 2.2 eV too low. Three more were stopped unfinished.", "properties": {"electron barrier": {"bar": "missed, with an error in a change of substrate of 0.63 eV, against a bar of 0.40 and 1.31 for predicting no change", "least_change_taken_as_resolved": "0.65 eV"}, "hole barrier": {"bar": "missed, with an error in a change of substrate of 0.80 eV, against a bar of 0.40 and 1.71 for predicting no change", "least_change_taken_as_resolved": "0.8 eV"}}, "failed": {"a barrier's change between two metals on one substrate": "an error of 0.44 eV, against a bar of 0.40 and 0.38 for predicting no change", "work of separation": "an error in a change of 1.04 J/m², against a bar of 0.45 and 0.54 for predicting no change"}}, "known_limit": "Against measurements of liquid metals on crystals with a gap, this method's works of separation did worse than predicting no change. They are those of ideal, clean faces, and can be many times the measured ones, above all on diamond, SiC and nitrides.", "warnings": ["Nothing tests how far the two crystals would react in time, or whether this interface could be grown. Other faces, endings or oxygen contents can give very different values."], "caution": "Some of these results are doubtful; see the notes after them.", "substrate": {"formula": "AgLaOS", "space_group": "P4/nmm", "lattice_lengths_A": [4.052, 4.052, 9.009], "face": "(001)", "cells_in_the_ending": 1, "outer_planes_before_relaxing": "Ag, S at 1.7 Å (the cut goes through a plane of Ag₂, and leaves it partly filled, with Ag)", "on_the_relaxed_bare_face": "each element's outermost atom lies at a depth of 0.0 Å for S, 1.2 Å for Ag, 4.1 Å for La and 5.4 Å for O", "hse06_gap_eV": 2.39, "r2scan_rvv10_gap_without_spin_orbit_coupling_eV": 1.77, "spin_orbit_coupling_included": true, "bare_ionisation_energy_eV": 6.31, "bare_electron_affinity_eV": 3.92}, "film": {"formula": "Zr3Te", "space_group": "I-4", "lattice_lengths_A": [11.365, 11.365, 5.649], "face": "(100)", "cells_in_the_ending": 1, "outer_planes_before_relaxing": "Zr₂, ZrTe at 0.9 Å, ZrTe at 1.5 Å, Zr₂ at 2.2 Å", "on_the_relaxed_bare_face": "each element's outermost atom lies at a depth of 0.0 Å for Zr and 0.1 Å for Te", "note": "The lattice lengths are the unstrained crystal's, and the bare levels the strained film's.", "bare_work_function_eV": 3.25}, "fit": "1 cell of Zr₃Te(100) on 4 of AgLaOS(001), with [001] along [110], in 65.7 Å² and 112 atoms; the film is strained by +1.4% and +0.8% in the plane and −0.9% along its normal", "values": {"electron_barrier_eV": 0.36, "hole_barrier_eV": 2.03, "work_of_separation_J_per_m2": 2.72, "shortest_distance_across_A": 2.63, "interface_dipole_eV": -1.03}, "standard_errors": {}, "definitions": {"electron_barrier_eV": "The substrate's conduction edge less the Fermi level.", "hole_barrier_eV": "The Fermi level less the substrate's valence edge.", "work_of_separation_J_per_m2": "The energy to part the interface into two relaxed slabs, with the film still strained.", "shortest_distance_across_A": "The shortest distance between an atom of the substrate and one of the film.", "interface_dipole_eV": "How far joining raises the film's levels against the substrate's, from where a common vacuum level puts them."}, "search": ["the learned potential PET-MAD, with D3's dispersion, relaxed 48 placings of 3 pairs of endings, and has a work of separation of 2.82 J/m² for this one", "AgLaOS ends, before relaxing and in one cell of its face, in Ag, S at 1.7 Å (the cut goes through a plane of Ag₂, and leaves it partly filled, with Ag)", "Zr₃Te ends, before relaxing and in one cell of its face, in Zr₂, ZrTe at 0.9 Å, ZrTe at 1.5 Å, Zr₂ at 2.2 Å"], "other_endings": ["in the same DFT with Zr₃Te ending in Zr, ZrTe at 0.7 Å, Zr at 0.9 Å, ZrTe at 1.6 Å, which ranks 0.28 J/m² behind: electron barrier 0.80 eV, hole barrier 1.60 eV, dipole −1.53 eV and work of separation 2.44 J/m², with a bare work function of 3.19 eV for Zr₃Te and Zr–S nearest across (its joined cell's furthest atom, of Ag, moved 2.29 Å; less sure, for a rearranged joined cell, a rearranged bare slab and the start of a reaction or of mixing)", "in the same DFT with Zr₃Te ending in ZrTe, Zr at 0.8 Å, Zr₂ at 1.4 Å, ZrTe at 2.1 Å, which ranks 0.44 J/m² behind: electron barrier 0.16 eV, hole barrier 2.23 eV, dipole −0.44 eV and work of separation 2.32 J/m², with a bare work function of 3.64 eV for Zr₃Te and Zr–S nearest across (its joined cell's furthest atom, of Ag, moved 2.62 Å; less sure, for charge in r²SCAN's own bands, a rearranged joined cell, a rearranged bare slab and the start of a reaction or of mixing)"], "bonding": "shortest distance across 2.63 Å (Zr–S, the film's atom first); contacts within 1.17 times their covalent radii and 0.7 Å of both atoms' shortest: Zr–S 7.6 per nm² at 2.63–2.81 Å, Te–Ag 6.1 per nm² at 2.81–3.25 Å, Zr–Ag 24.4 per nm² at 2.83–3.51 Å", "structure": {"cell_A": [[4.052, 4.052, 0.0], [-8.104, 8.104, 0.0], [0.0, 0.0, 48.0]], "symbols": "Ag S La O O La S Ag Ag S La O O La S Ag Ag S La O O La S Ag Ag S La O O La S Ag Ag S La O O La S Ag Ag S La O O La S Ag Ag S La O O La S Ag Ag S La O O La S Ag Zr Zr Te Zr Zr Te Zr Zr Zr Zr Te Zr Zr Te Zr Zr Zr Zr Te Zr Zr Te Zr Zr Zr Zr Te Zr Zr Te Zr Zr Zr Zr Te Zr Zr Te Zr Zr Zr Zr Te Zr Zr Te Zr Zr", "substrate_atoms": 64, "positions_from_the_learned_potential_A": [[0.0, 8.1, 6.98], [-4.06, 6.07, 8.19], [-2.03, 4.05, 9.84], [-0.0, 8.1, 11.03], [-2.03, 6.08, 11.05], [-4.05, 6.08, 12.28], [-2.03, 4.05, 13.82], [-4.05, 4.05, 15.56], [-2.03, 6.08, 15.56], [-4.05, 6.08, 17.29], [-2.03, 4.05, 18.83], [-4.05, 4.06, 20.11], [-2.03, 6.08, 20.12], [-4.06, 6.1, 21.28], [-2.22, 3.65, 23.21], [-2.1, 5.93, 24.16], [-4.05, 8.1, 6.98], [-4.06, 10.12, 8.19], [-2.03, 8.1, 9.84], [-4.05, 8.1, 11.03], [-2.03, 10.13, 11.05], [-4.05, 10.13, 12.28], [-2.03, 8.1, 13.82], [-4.05, 8.1, 15.56], [-2.03, 10.13, 15.56], [-4.05, 10.13, 17.29], [-2.03, 8.1, 18.83], [-4.04, 8.11, 20.08], [-6.07, 6.09, 20.1], [-4.08, 10.15, 21.28], [-2.03, 8.26, 22.99], [-6.32, 6.38, 24.58], [-4.05, 12.15, 6.98], [-0.01, 2.02, 8.19], [-6.08, 8.1, 9.84], [4.05, 4.05, 11.03], [2.03, 2.03, 11.05], [0.0, 2.03, 12.28], [-6.08, 8.1, 13.82], [0.0, 0.0, 15.56], [2.03, 2.03, 15.56], [0.0, 2.03, 17.29], [-6.08, 8.1, 18.83], [-8.08, 8.11, 20.06], [-6.08, 10.11, 20.04], [-0.0, 2.02, 21.28], [-5.64, 8.32, 23.17], [1.25, 2.57, 24.39], [0.0, 4.05, 6.98], [-0.01, 6.07, 8.19], [2.02, 4.05, 9.84], [-0.0, 4.05, 11.03], [2.03, 6.08, 11.05], [0.0, 6.08, 12.28], [2.03, 4.05, 13.82], [0.0, 4.05, 15.56], [-2.03, 2.03, 15.56], [0.0, 6.08, 17.29], [2.03, 4.05, 18.83], [-0.02, 4.04, 20.05], [-2.03, 2.04, 20.05], [0.04, 6.06, 21.27], [2.01, 4.01, 22.54], [3.28, 4.65, 24.52], [-3.84, 5.68, 41.02], [-1.09, 4.83, 40.62], [-1.9, 7.76, 40.79], [-3.35, 11.35, 40.29], [-4.62, 8.3, 39.64], [-0.6, 1.96, 39.92], [0.67, 7.24, 39.34], [1.59, 3.87, 38.87], [-5.63, 5.69, 38.4], [-2.35, 6.04, 38.23], [-4.35, 10.37, 37.69], [-6.98, 8.92, 37.64], [-1.1, 3.14, 37.12], [0.39, 5.71, 36.89], [-4.1, 7.64, 36.37], [-4.26, 4.42, 36.09], [2.05, 3.62, 35.73], [-2.77, 10.82, 35.24], [0.14, 1.47, 34.94], [-1.66, 5.46, 34.88], [1.47, 6.36, 34.14], [-2.47, 8.2, 34.07], [-5.31, 9.28, 33.78], [-4.36, 6.05, 33.28], [0.45, 3.71, 32.88], [3.66, 3.9, 32.6], [-2.28, 4.32, 32.08], [-0.83, 6.94, 31.95], [-3.12, 9.21, 31.42], [-5.71, 7.77, 31.3], [1.99, 5.6, 30.78], [1.78, 2.41, 30.51], [-4.01, 5.67, 30.14], [-0.72, 4.74, 29.65], [-1.85, 7.57, 29.35], [-3.71, 11.54, 29.26], [-4.58, 8.37, 28.56], [-0.48, 2.15, 28.41], [0.76, 7.3, 28.12], [1.71, 3.99, 27.58], [-5.6, 5.73, 27.33], [-2.47, 5.99, 27.07], [-4.36, 10.37, 26.51], [-6.9, 8.86, 26.56], [-1.26, 3.15, 25.72], [0.27, 5.65, 25.76], [-3.91, 7.86, 25.07], [-0.24, 8.34, 24.94]], "relaxed_positions_A": [[0.0, 8.1, 6.98], [-4.06, 6.07, 8.19], [-2.03, 4.05, 9.84], [-0.0, 8.1, 11.03], [-2.03, 6.08, 11.05], [-4.05, 6.08, 12.28], [-2.03, 4.05, 13.82], [-4.05, 4.05, 15.56], [-2.03, 6.08, 15.56], [-4.05, 6.08, 17.29], [-2.03, 4.05, 18.83], [-4.05, 4.05, 20.09], [-2.03, 6.08, 20.11], [-4.05, 6.09, 21.29], [-2.2, 3.7, 23.18], [-2.03, 5.94, 24.16], [-4.05, 8.1, 6.98], [-4.06, 10.12, 8.19], [-2.03, 8.1, 9.84], [-4.05, 8.1, 11.03], [-2.03, 10.13, 11.05], [-4.05, 10.13, 12.28], [-2.03, 8.1, 13.82], [-4.05, 8.1, 15.56], [-2.03, 10.13, 15.56], [-4.05, 10.13, 17.29], [-2.03, 8.1, 18.83], [-4.04, 8.11, 20.08], [-6.07, 6.08, 20.1], [-4.08, 10.15, 21.29], [-2.05, 8.23, 23.04], [-6.4, 6.39, 24.55], [-4.05, 12.15, 6.98], [-0.01, 2.02, 8.19], [-6.08, 8.1, 9.84], [4.05, 4.05, 11.03], [2.03, 2.03, 11.05], [0.0, 2.03, 12.28], [-6.08, 8.1, 13.82], [0.0, 0.0, 15.56], [2.03, 2.03, 15.56], [0.0, 2.03, 17.29], [-6.08, 8.1, 18.83], [-8.08, 8.11, 20.04], [-6.08, 10.1, 20.03], [-0.01, 2.02, 21.3], [-5.69, 8.29, 23.15], [1.24, 2.6, 24.4], [0.0, 4.05, 6.98], [-0.01, 6.07, 8.19], [2.02, 4.05, 9.84], [-0.0, 4.05, 11.03], [2.03, 6.08, 11.05], [0.0, 6.08, 12.28], [2.03, 4.05, 13.82], [0.0, 4.05, 15.56], [-2.03, 2.03, 15.56], [0.0, 6.08, 17.29], [2.03, 4.05, 18.83], [-0.03, 4.05, 20.05], [-2.03, 2.04, 20.03], [0.04, 6.05, 21.29], [2.03, 4.02, 22.51], [3.26, 4.69, 24.53], [-3.88, 5.69, 41.03], [-1.13, 4.84, 40.64], [-1.94, 7.77, 40.8], [-3.39, 11.36, 40.31], [-4.66, 8.31, 39.66], [-0.64, 1.97, 39.94], [0.62, 7.25, 39.36], [1.55, 3.88, 38.89], [-5.67, 5.7, 38.42], [-2.39, 6.05, 38.25], [-4.39, 10.38, 37.71], [-7.02, 8.93, 37.66], [-1.14, 3.15, 37.14], [0.35, 5.72, 36.91], [-4.14, 7.65, 36.38], [-4.3, 4.43, 36.11], [2.01, 3.63, 35.75], [-2.81, 10.83, 35.26], [0.1, 1.48, 34.96], [-1.7, 5.47, 34.9], [1.43, 6.36, 34.15], [-2.51, 8.21, 34.09], [-5.35, 9.29, 33.8], [-4.4, 6.06, 33.3], [0.41, 3.72, 32.89], [3.62, 3.91, 32.62], [-2.32, 4.33, 32.1], [-0.87, 6.95, 31.97], [-3.17, 9.22, 31.43], [-5.76, 7.78, 31.32], [1.95, 5.61, 30.8], [1.74, 2.42, 30.53], [-4.05, 5.7, 30.14], [-0.75, 4.74, 29.66], [-1.9, 7.6, 29.37], [-3.74, 11.53, 29.27], [-4.61, 8.37, 28.54], [-0.53, 2.11, 28.43], [0.73, 7.34, 28.16], [1.66, 3.98, 27.58], [-5.63, 5.74, 27.33], [-2.48, 6.02, 27.08], [-4.39, 10.39, 26.48], [-6.93, 8.87, 26.56], [-1.26, 3.18, 25.75], [0.3, 5.69, 25.76], [-3.94, 7.83, 25.07], [-0.23, 8.4, 24.95]], "largest_force_eV_per_A": 0.057}, "notes_on_the_results": {"warnings": ["AgLaOS's bare levels, and so the dipole, are those of its partly filled plane, and may be far from a real surface's. So may the line-up, where the crystals hardly bond.", "The joined cell has rearranged, moving an atom of Ag in AgLaOS by 1.9 Å, and another search could end elsewhere.", "The crystals have begun to react or mix, and the values include that. These atoms have lost at least half of their shortest bonds to their own crystal, and are bonded to the other: 1 Ag of AgLaOS (from S to Zr).", "Alone, the slab of AgLaOS has rearranged, moving an atom of Ag by 2.8 Å. Its bare levels are that slab's, and the work is measured against it."]}, "run_times": ["structure search with the learned potential PET-MAD and D3 (112 atoms): 290 s on 16 vCPUs (AMD EPYC).", "r²SCAN+rVV10 potentials and edges of a bulk crystal in our DFT code (8 atoms): 13 s on 16 vCPUs (Intel Xeon).", "HSE06 band edges of a bulk crystal in our DFT code (8 atoms): 17 s on 16 vCPUs (Intel Xeon).", "r²SCAN+rVV10 relaxation of a slab in our DFT code, 7 runs (48 to 112 atoms): 59 to 836 s each on 16 vCPUs (AMD EPYC, Intel Xeon).", "r²SCAN+rVV10 single point of a slab in our DFT code, 7 runs (48 to 112 atoms): 88 to 544 s each on 16 vCPUs (AMD EPYC)."]}